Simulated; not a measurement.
{"reaction": "Cu(P(CH3)3)Cp + AlH3 → CuH(P(CH3)3) + AlH2Cp", "what": "Exchange of ligands in the gas: Cp on Cu changes places with H on the Al of AlH3.", "abbreviations": {"Cp": "cyclopentadienyl, C5H5"}, "about": "One reaction of two uncharged molecules in the gas. The first is a precursor for atomic layer or chemical vapour deposition, a fragment of one or the product of its earlier exchanges, and the other a co-reactant, etchant, by-product or radical that it may meet. Such reactions run where doses overlap, and are only analogues of those on a surface. The reaction was listed by rule, so the same pair may react faster in another way, and its molecules may never have been made. Each is taken as a monomer, though some, such as BH3 and many of Al's, dimerise. Formulas show which atoms are joined, and no multiple bonds.", "method": {"program": "PySCF 2.15.1, in Gaussian basis sets with density fitting. Elements beyond Kr have scalar-relativistic core potentials, and lighter ones no relativity.", "search": "The learned potential OrbMol-v2 searched each molecule's shapes, conformers and spins. It sought the path from random guesses with the bonds half made, and by drawing the free molecules together, and followed each saddle down on both sides. Isomers of one complex are taken to interconvert freely.", "structures": "The lowest few forms of each molecule and the lowest path's saddles were relaxed in ωB97X-D3(BJ), in def2-TZVP with def2-SVP on C and H. So were that path's intermediates, and the reactants' complex and the deepest one where the potential binds them by over 34 kJ/mol, in one whole spin. That functional also gave the harmonic vibrations (by finite differences), the dipoles, the Mayer bond orders and the Hirshfeld charges, whose free atoms are spherical, spin-restricted Hartree–Fock ones.", "energies": "Single points on those structures in def2-TZVPD, with no counterpoise correction. ωB97M-V is the main method, and each molecule has the spin that is lowest in it. Open shells are unrestricted, and so is a singlet saddle, pair's complex or molecule with a partly filled d shell, where ωB97X-D3(BJ) finds that lower. Those states were tested for stability only in that functional, from which the others start. The d⁰ molecules of Cr, Ru and Os were tested too, unless a doubt says otherwise, but are taken as open shells only where all four functionals prefer that by 8 kJ/mol or more, since exact exchange favours it. Other singlet molecules are restricted and untested. r²SCAN has no exact exchange, and usually puts barriers too low. Spin–orbit coupling is left out, but for the levels of free O, OH and halogen atoms, which are from separate first-order PBE0 runs in our DFT code.", "thermal_terms": "Ideal gases at 1 bar, of rigid rotors with unscaled harmonic vibrations, each in one conformer. The entropy of modes under about 100 cm⁻¹ is damped by Grimme's formula. All the methods share these terms.", "rates": "Transition-state theory from the free reactants over each saddle, with Eckart's tunnelling. That is in series with their meeting, as hard spheres 5 Å across, and with the products' parting, by detailed balance with such a meeting (or for a single product, with its falling apart at kT/h). They're forward rates, in the limit of high pressure, with any complex in a steady state. An error of 10 kJ/mol changes one eightfold at 300 °C. The shared entropies' error can be tenfold too, and isn't in the spread."}, "known_errors": ["Against measurements on small molecules, ωB97M-V missed three of our five marks. Its reaction enthalpies are off by 7 kJ/mol on average (8%) in 27 cases with no transition metal, which passed, and by 20 (24%) in 14 with one, which missed. Its 16 rates of abstraction are off threefold on average, which passed. Its 12 other rates are off twentyfold, and their changes between like cases by 106%, which missed. The worst are its only two of transition metals: Ti(NMe2)4 with NH3 is ten million times too slow, for no known reason, and Fe(CO)4 with H2, which changes spin, 20,000 times too fast. Its 20 activation energies are off by 7 kJ/mol (42%), which missed. In that order CCSD(T), which lacks that Ti case, is off by 6%, 16%, elevenfold, eightfold and 21%. Four more cases have no calculated rate. Nearly all the rates are of silanes and germanes, and none is of Mo, W, Ru, Rh or Ir, nor of an exchange between centres, a silylation, an addition to an oxo or a transfer of O.", "In 47 random cases with a rate, most of them small, a separate search from other random starts gave one over ten times higher in 1 (2%), by 300,000 times, and over ten times lower in 2.", "DFT refines only the potential's lowest saddle for a stage, unless that fails. "], "molecules": {"Cu(P(CH3)3)Cp": {"spin": "singlet", "reacting_bonds": ["Cu–C 2.22 Å, order 0.27; summed over that group's 5 donor atoms, 1.34"], "charges_e": ["Cu +0.28"], "dipole_D": 5.79, "symmetry_number": 1}, "AlH3": {"spin": "singlet", "reacting_bonds": ["Al–H 1.59 Å, order 0.95"], "charges_e": ["Al +0.49"], "dipole_D": 0.0, "symmetry_number": 6}, "CuH(P(CH3)3)": {"spin": "singlet", "reacting_bonds": ["Cu–H 1.54 Å, order 0.95"], "charges_e": ["Cu +0.06"], "dipole_D": 7.26, "symmetry_number": 3}, "AlH2Cp": {"spin": "singlet", "reacting_bonds": ["Al–C 2.23 Å, order 0.35; summed over that group's 5 donor atoms, 1.88"], "charges_e": ["Al +0.40"], "dipole_D": 1.88, "symmetry_number": 1}}, "reaction_enthalpy_at_298_K_kJ_mol": {"ωB97M-V": 32.7, "PW6B95-D3(BJ)": 28.3, "PBE0-D3(BJ)": 27.0, "r²SCAN-D4": 36.4, "range": "9.4 kJ/mol, 30% of their mean size", "signs": "agree"}, "of_which_zero_point_kJ_mol": 4.7, "reaction_entropy_at_298_K_J_mol_K": 20.0, "ωB97M-V_reaction_free_energy_at_1_bar_kJ_mol": {"100 °C": 24.8, "200 °C": 22.0, "300 °C": 19.3, "400 °C": 16.4}, "paths": [{"whole_spin": "singlet", "tries": 96, "path": "The lowest found. A lower one may exist.", "stages": [{"no_saddle_in_DFT": "The potential has one between the reactants' complex and an intermediate with both the old and the new bonds. DFT converged no saddle from it.", "electronic_energy_of_the_potentials_saddle_over_the_free_reactants_kJ_mol": {"ωB97M-V": -64.2, "PW6B95-D3(BJ)": -76.5, "PBE0-D3(BJ)": -70.7, "r²SCAN-D4": -62.8, "range": "13.7 kJ/mol, 20% of their mean size", "signs": "agree"}}, {"no_saddle_in_DFT": "On the potential the free products can fall together into an intermediate with both the old and the new bonds with no barrier. ωB97X-D3(BJ) single points at 25 places on that approach, from +4 to -163 kJ/mol over those molecules in their lowest spins, rise by 7 kJ/mol, so there may be a barrier of up to about that, but a search from their top found no saddle of this reaction."}], "lowest_complexes_found": [{"what": "an intermediate with both the old and the new bonds", "enthalpy_over_the_free_reactants_at_298_K_kJ_mol": {"ωB97M-V": -102.4, "PW6B95-D3(BJ)": -105.8, "PBE0-D3(BJ)": -116.9, "r²SCAN-D4": -112.5, "range": "14.5 kJ/mol, 13% of their mean size", "signs": "agree"}, "entropy_at_298_K_J_mol_K": -140.0, "parting": ["Cu–C 2.22 Å, order 0.31; summed over that group's 5 donor atoms, 0.64", "Al–H 1.69 Å, order 0.59"], "forming": ["Cu–H 1.66 Å, order 0.42", "Al–C 2.12 Å, order 0.55; summed over that group's 5 donor atoms, 0.77"], "other_bonds_between_the_two": ["Cu–Al 2.61 Å, order 0.23"], "charge_on_the_first_reactants_atoms_e": 0.3}]}], "rates": {"no_saddle": "The methods enter only by the reaction's free energy, so their agreement says nothing of the rate's error.", "°C": [100, 200, 300, 400], "log10_rate_constant_cm3_per_molecule_and_s": {"ωB97M-V": [-13.0, -11.9, -11.2, -10.7], "PW6B95-D3(BJ)": [-12.4, -11.4, -10.8, -10.4], "PBE0-D3(BJ)": [-12.2, -11.3, -10.7, -10.3], "r²SCAN-D4": [-13.5, -12.3, -11.5, -11.0], "range": [1.3, 1.0, 0.8, 0.7]}, "ωB97M-V_log10_chance_per_collision": [-3.6, -2.6, -1.9, -1.5], "ωB97M-V_limited_at_300_°C_by": "the products' parting, so this is only a ceiling, and the need to line up can make the real rate far lower"}, "doubts": ["Some of these results are doubtful; see the notes after them."], "notes_on_the_results": {"doubts": ["A stage of the singlet path has no saddle in DFT, and its rate takes that stage to be no bottleneck."]}, "run_times": ["search over shapes, conformers and spins, with the learned potential OrbMol-v2, 4 runs (4 to 24 atoms): 13 to 81 s each on 4 vCPUs (AMD EPYC, Intel Xeon).", "ωB97X-D3(BJ) relaxations and vibrations, and single points in four functionals, in PySCF, 2 runs (15 to 24 atoms): 425 to 1,854 s each on 8 vCPUs (AMD EPYC, Intel Xeon).", "ωB97X-D3(BJ) relaxations and vibrations, and single points in four functionals, in PySCF, 2 runs (4 to 13 atoms): 15 to 369 s each on 4 vCPUs (AMD EPYC, Intel Xeon).", "search for a reaction's path, with the learned potential OrbMol-v2 (28 atoms): 1,096 s on 16 vCPUs (AMD EPYC).", "ωB97X-D3(BJ) saddle search and vibrations, and single points in four functionals, in PySCF (28 atoms): 7,617 s on 16 vCPUs (AMD EPYC).", "ωB97X-D3(BJ) single points along a path, and a saddle search from its top, in PySCF (28 atoms): 8,692 s on 16 vCPUs (AMD EPYC).", "ωB97X-D3(BJ) relaxation of a complex, its vibrations, and single points in four functionals, in PySCF, 2 runs (28 atoms): 2,749 to 4,411 s each on 16 vCPUs (AMD EPYC, Intel Xeon)."]}